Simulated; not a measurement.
{"formula": "Ti8PtAu3", "space_group": "P4/mmm", "property": "plasma frequency and Fermi velocity", "method": {"name": "r²SCAN", "program": "The DFT code and BoltzTraP2 26.3.1", "known_error": "In our tests on 28 metals, its plasma frequencies missed the measured ones by 13% in the median and were mostly too high, most of all in the magnets Fe and FeSn, at 1.7 and 2.6 times the measured."}, "notes": ["BoltzTraP2 interpolated the bands from 264 irreducible k-points. The sums over the Fermi surface are at 300 K, without spin–orbit coupling. The plasma frequency is Drude's, unscreened. All electrons are taken to have one mean free path λ, which isn't calculated. Correlations that make electrons heavier are left out."], "structure": {"cell": {"a": 3.065, "c": 21.388}, "sites": [["Ti", "2g", 0, 0, 0.159], ["Ti", "2g", 0, 0, 0.3302], ["Ti", "2h", 0.5, 0.5, 0.0767], ["Ti", "2h", 0.5, 0.5, 0.4143], ["Pt", "1a", 0, 0, 0], ["Au", "1b", 0, 0, 0.5], ["Au", "2h", 0.5, 0.5, 0.2443]], "relaxed_in": "r²SCAN", "starting_structure": "a guess, made by putting other elements into a structure that a learned potential had relaxed, and scaling its cell"}, "values": {"plasma_frequency_eV": 3.53, "rms_fermi_velocity_1e5_m_per_s": 4.29, "resistivity_times_mean_free_path_1e-16_ohm_m2": 18.0, "lowest_plasma_frequency_eV": 2.07, "highest_plasma_frequency_eV": 4.07, "resistivity_times_mean_free_path_along_best_axis_1e-16_ohm_m2": 13.8, "resistivity_times_mean_free_path_along_worst_axis_1e-16_ohm_m2": 47.3}, "ground_state": {"method": "r²SCAN", "program": "dft", "energy_above_hull_meV_per_atom": 62, "magnetic_order": "none"}, "notes_on_the_results": {"notes": ["The plasma frequency is 4.07 eV in the ab plane and 2.07 along c, with a root mean square of 3.53. On their own k-mesh, these sums have 0.44 states per eV and atom at the Fermi level.", "The resistivity times λ is 13.8 × 10⁻¹⁶ Ω m² in the ab plane and 47.3 along c, with a harmonic mean of 18.0."]}, "run_times": {"this_property": ["r²SCAN single point with band energies (12 atoms, 242 k-points, bands at 63 k-points): 33 s on 4 vCPUs (Intel Xeon).", "r²SCAN single point with band energies, 4 runs (12 atoms, 242 k-points): from 8 s (bands at 120 k-points) to 20 s (bands at 320 k-points) on 16 vCPUs, summing to 60 s.", "BoltzTraP2, band interpolation and Boltzmann transport, 3 runs (12 atoms, 9 bands): from 6 s (63 irreducible k-points) to 7 s (264 irreducible k-points) on 4 vCPUs (AMD EPYC), summing to 19 s.", "Together these used 19 vCPU-minutes."]}}